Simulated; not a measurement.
{"formula": "Rb2ThF7", "space_group": "C2/c", "property": "orbital make-up of the electronic states", "method": {"name": "r²SCAN, with Löwdin's projections of the states", "program": "our DFT code", "known_error": "In our tests on 61 crystals, our DFT code and VASP agreed within 0.05 eV on a centre and 1 point on a share nine times in ten, but another choice of orbitals often changes a share by 10 to 60% of itself, and typically moves a centre by 0.1 eV, or by 0.3 for an early metal's d and 0.7 for a metal's p."}, "notes": ["Our DFT code projects the states on free atoms' orbitals, made orthogonal by Löwdin's method, and our own script averages over energy, so counts and shares are approximate.", "A shell's centre is the mean energy of the middle 80% of its filled states, over all its element's atoms, and its marks are the means around their 10% and 90% points. Its count includes its share of the bonds, so a formally empty shell has one too.", "What a shell has below the lowest energy that is counted, as in the 2s bands of N, O and F, is left out, so its count can be short.", "Energies are from the valence-band top, and states are counted down to −12 eV, or −17 for Rb 4p. A shell may have gaps between its marks, so its centre is a mean and needn't be a level. Weight in a distant band can pull a mark far out, and the centre too.", "The shares of the highest filled and the lowest empty state are means over any states that are degenerate with them. Those within 0.3 eV can differ, since a flatter band nearby can outweigh that state.", "In reality the 5f states of Th are much changed by spin–orbit coupling and by correlation, which are left out, so their figures are only a rough guide.", "The rest of the states lies in shells that aren't named, such as most elements' outer s, or in no orbital, as between the atoms. Most metals' empty p shells aren't projected on, so their neighbours' counts and shares take in part of that weight.", "The d shell of Th is wide enough to take in part of the neighbours' states, so its weight in the filled states can be too high.", "The f shell of Th is empty in the free atom, so its count is mixed in from other states, and its weight in the filled states depends much on the projection.", "These states are calculated without spin–orbit coupling, which would split Rb 4p, Th 5f and Th 6d.", "The remaining notes are on the crystal's structure and ground state.", "Where the moments lie on non-metals, the gap in r²SCAN can be far narrower than a hybrid functional's.", "With spin–orbit coupling a gap in r²SCAN is usually too narrow, so it needn't be nearer the real one than the gap without.", "r²SCAN can choose the wrong magnetic order, or give one to a crystal that really has none."], "caution": "The crystal's structure or ground state is in some doubt; see the notes after the results.", "values": {"filled_shells": {"Rb 4p": {"electrons_per_atom": 6.0, "centre_eV": -6.43, "lower_mark_eV": -6.6, "upper_mark_eV": -5.9}, "Th 6d": {"electrons_per_atom": 1.1, "centre_eV": -2.21, "lower_mark_eV": -3.1, "upper_mark_eV": -1.1}, "Th 5f": {"electrons_per_atom": 0.5, "centre_eV": -1.28, "lower_mark_eV": -2.3, "upper_mark_eV": -0.4}, "F 2p": {"electrons_per_atom": 5.5, "centre_eV": -1.26, "lower_mark_eV": -2.7, "upper_mark_eV": -0.3}}, "shares_within_0.3_eV_of_the_valence_band_top_percent": {"F 2p": 93, "Th 5f": 1, "the rest": 5}, "shares_within_0.3_eV_of_the_conduction_band_bottom_percent": {"F 2p": 95, "Th 6d": 1, "Th 5f": 1, "the rest": 3}, "shares_of_the_highest_filled_state_percent": {"F 2p": 90, "Th 5f": 1, "the rest": 8}, "shares_of_the_lowest_empty_state_percent": {"F 2p": 94, "Th 6d": 3, "Th 5f": 1, "the rest": 2}, "other_spins_edge_below_the_valence_band_top_eV": 0.01, "other_spins_edge_above_the_conduction_band_bottom_eV": 6.01, "top_and_bottom_have_opposite_spins": false}, "structure": {"cell": {"a": 14.48, "b": 7.061, "c": 8.233, "beta": 127.05}, "sites": [["Rb", "8f", 0.1608, 0.0268, 0.2155], ["Th", "4e", 0, 0.5124, 0.25], ["F", "4e", 0, 0.8329, 0.25], ["F", "8f", 0.0922, 0.4019, 0.1024], ["F", "8f", 0.1182, 0.2753, 0.4457], ["F", "8f", 0.204, 0.3538, 0.9011]], "relaxed_in": "r²SCAN", "starting_structure": "a guess, made by putting other elements into another crystal's structure, and relaxing or resizing it with learned potentials"}, "ground_state": {"method": "r²SCAN", "program": "our DFT code", "energy_above_hull_meV_per_atom": 26, "magnetic_order": "ferromagnetic", "kind_of_order_is_decided_in_this_method": false}, "notes_on_the_results": {"notes": ["The highest energy at which Rb 4p holds most of the states is −6.22 eV, and the next band begins 1.70 eV above that.", "The remaining notes are on the crystal's structure and ground state.", "The magnetic order is undecided, since the lowest states are too close to rank with confidence.", "The gap depends on the order: in r²SCAN and on the same k-points, another state, with opposed spins and no net moment, has a gap that is 0.11 eV wider."]}, "run_times": {"this_property": ["Our DFT code, r²SCAN single point with density of states (20 atoms, 5×5×5 k-mesh, 11×11×11 k-mesh for the density of states, spin-polarised): 89 s on 16 vCPUs (AMD EPYC)."]}}